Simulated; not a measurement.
{"series": "The (111) films of Ni (fcc)", "what_changes": "the thickness", "about": "These values are gathered from the members' own records, and the series may have further members that aren't given here. A pair of members is compared in the methods that have both. The methods disagree on it if two put it in opposite orders, each by more than any stated margin, and it's otherwise too close to tell if one is within that margin. Signs are counted likewise. A percentage is null where the mean size is within the margin. Agreement between methods doesn't show that they're right.", "quantities": [{"quantity": "the ballistic conductance per area along [10-1], in 1/(fΩ m²)", "methods_and_checks": ["Plane-wave DFT in VASP, for perfect, free-standing cuts through the crystal, relaxed in PBEsol in their shortest repeat, and scaled to each other method's lattice. Sizes are nominal. The ballistic conductance counts the open channels at 300 K, and isn't a resistivity. It hasn't been checked against measurements."], "members": [{"member": "0.20 nm, of Ni", "PBEsol": 2.86, "r²SCAN": 2.7, "RPBE": 2.7}, {"member": "0.40 nm, of Ni2", "PBEsol": 1.71, "r²SCAN": 1.59, "RPBE": 1.56}, {"member": "0.80 nm, of Ni4", "PBEsol": 1.58, "r²SCAN": 1.56, "RPBE": 1.48}, {"member": "1.00 nm, of Ni5", "PBEsol": 1.64, "r²SCAN": 1.5, "RPBE": 1.56}, {"member": "1.20 nm, of Ni6", "PBEsol": 1.64, "r²SCAN": 1.5, "RPBE": 1.55}, {"member": "1.40 nm, of Ni7", "PBEsol": 1.62, "r²SCAN": 1.48, "RPBE": 1.52}, {"member": "1.80 nm, of Ni9", "PBEsol": 1.61, "r²SCAN": 1.51, "RPBE": 1.51}, {"member": "2.20 nm, of Ni11", "PBEsol": 1.62, "r²SCAN": 1.52, "RPBE": 1.53}, {"member": "3.00 nm, of Ni15", "PBEsol": 1.61, "r²SCAN": 1.52, "RPBE": 1.51}, {"member": "4.00 nm, of Ni20", "PBEsol": 1.61, "r²SCAN": 1.53, "RPBE": 1.51}], "agreement": {"margin": 0.06, "all methods": {"on_each_member's_sign": {"agree": 10, "disagree": 0}, "on_each_pair's_order": {"agree": 9, "disagree": 0, "too_close_to_tell": 36}}, "r²SCAN against PBEsol": {"on_each_member's_sign": {"agree": 10, "disagree": 0}, "on_each_pair's_order": {"agree": 15, "disagree": 0, "too_close_to_tell": 30}, "mean_difference": -0.109, "mean_absolute_difference_as_percent_of_the_mean_size": 6.2, "mean_absolute_difference_in_changes_between_members_as_percent_of_their_mean_size": 16.6}, "RPBE against PBEsol": {"on_each_member's_sign": {"agree": 10, "disagree": 0}, "on_each_pair's_order": {"agree": 10, "disagree": 0, "too_close_to_tell": 35}, "mean_difference": -0.107, "mean_absolute_difference_as_percent_of_the_mean_size": 6.1, "mean_absolute_difference_in_changes_between_members_as_percent_of_their_mean_size": 9.6}}}, {"quantity": "the ballistic conductance per area along [1-21], in 1/(fΩ m²)", "methods_and_checks": ["Plane-wave DFT in VASP, for perfect, free-standing cuts through the crystal, relaxed in PBEsol in their shortest repeat, and scaled to each other method's lattice. Sizes are nominal. The ballistic conductance counts the open channels at 300 K, and isn't a resistivity. It hasn't been checked against measurements."], "members": [{"member": "0.20 nm, of Ni", "PBEsol": 2.76, "r²SCAN": 2.59, "RPBE": 2.6}, {"member": "0.40 nm, of Ni2", "PBEsol": 1.63, "r²SCAN": 1.52, "RPBE": 1.48}, {"member": "0.80 nm, of Ni4", "PBEsol": 1.5, "r²SCAN": 1.46, "RPBE": 1.39}, {"member": "1.00 nm, of Ni5", "PBEsol": 1.57, "r²SCAN": 1.41, "RPBE": 1.49}, {"member": "1.20 nm, of Ni6", "PBEsol": 1.56, "r²SCAN": 1.41, "RPBE": 1.48}, {"member": "1.40 nm, of Ni7", "PBEsol": 1.54, "r²SCAN": 1.4, "RPBE": 1.44}, {"member": "1.80 nm, of Ni9", "PBEsol": 1.54, "r²SCAN": 1.42, "RPBE": 1.44}, {"member": "2.20 nm, of Ni11", "PBEsol": 1.55, "r²SCAN": 1.43, "RPBE": 1.45}, {"member": "3.00 nm, of Ni15", "PBEsol": 1.54, "r²SCAN": 1.44, "RPBE": 1.44}, {"member": "4.00 nm, of Ni20", "PBEsol": 1.55, "r²SCAN": 1.45, "RPBE": 1.44}], "agreement": {"margin": 0.06, "all methods": {"on_each_member's_sign": {"agree": 10, "disagree": 0}, "on_each_pair's_order": {"agree": 9, "disagree": 0, "too_close_to_tell": 36}}, "r²SCAN against PBEsol": {"on_each_member's_sign": {"agree": 10, "disagree": 0}, "on_each_pair's_order": {"agree": 15, "disagree": 0, "too_close_to_tell": 30}, "mean_difference": -0.121, "mean_absolute_difference_as_percent_of_the_mean_size": 7.2, "mean_absolute_difference_in_changes_between_members_as_percent_of_their_mean_size": 15.8}, "RPBE against PBEsol": {"on_each_member's_sign": {"agree": 10, "disagree": 0}, "on_each_pair's_order": {"agree": 11, "disagree": 0, "too_close_to_tell": 34}, "mean_difference": -0.109, "mean_absolute_difference_as_percent_of_the_mean_size": 6.5, "mean_absolute_difference_in_changes_between_members_as_percent_of_their_mean_size": 10.6}}}, {"quantity": "the excess energy over the bulk and any surplus element, for the nominal surface, as a mean of both faces, in J/m²", "methods_and_checks": ["Plane-wave DFT in VASP, for perfect, free-standing cuts through the crystal, relaxed in PBEsol in their shortest repeat, and scaled to each other method's lattice. Sizes are nominal. The ballistic conductance counts the open channels at 300 K, and isn't a resistivity. It hasn't been checked against measurements."], "members": [{"member": "0.20 nm, of Ni", "PBEsol": 2.31, "r²SCAN": 2.11, "RPBE": 1.67}, {"member": "0.40 nm, of Ni2", "PBEsol": 2.27, "r²SCAN": 2.12, "RPBE": 1.66}, {"member": "0.80 nm, of Ni4", "PBEsol": 2.29, "r²SCAN": 2.12, "RPBE": 1.68}, {"member": "1.00 nm, of Ni5", "PBEsol": 2.29, "r²SCAN": 2.09, "RPBE": 1.68}, {"member": "1.20 nm, of Ni6", "PBEsol": 2.3, "r²SCAN": 2.11, "RPBE": 1.68}, {"member": "1.40 nm, of Ni7", "PBEsol": 2.3, "r²SCAN": 2.09, "RPBE": 1.68}, {"member": "1.80 nm, of Ni9", "PBEsol": 2.29, "r²SCAN": 2.1, "RPBE": 1.68}, {"member": "2.20 nm, of Ni11", "PBEsol": 2.3, "r²SCAN": 2.11, "RPBE": 1.68}, {"member": "3.00 nm, of Ni15", "PBEsol": 2.3, "r²SCAN": 2.1, "RPBE": 1.68}, {"member": "4.00 nm, of Ni20", "PBEsol": 2.29, "r²SCAN": 2.1, "RPBE": 1.68}], "agreement": {"margin": 0.03, "all methods": {"on_each_member's_sign": {"agree": 10, "disagree": 0}, "on_each_pair's_order": {"agree": 0, "disagree": 0, "too_close_to_tell": 45}}, "r²SCAN against PBEsol": {"on_each_member's_sign": {"agree": 10, "disagree": 0}, "on_each_pair's_order": {"agree": 0, "disagree": 0, "too_close_to_tell": 45}, "mean_difference": -0.189, "mean_absolute_difference_as_percent_of_the_mean_size": 8.2, "mean_absolute_difference_in_changes_between_members_as_percent_of_their_mean_size": null}, "RPBE against PBEsol": {"on_each_member's_sign": {"agree": 10, "disagree": 0}, "on_each_pair's_order": {"agree": 0, "disagree": 0, "too_close_to_tell": 45}, "mean_difference": -0.617, "mean_absolute_difference_as_percent_of_the_mean_size": 26.9, "mean_absolute_difference_in_changes_between_members_as_percent_of_their_mean_size": null}}}]}